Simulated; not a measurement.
{"formula": "BaLuIO6", "space_group": "P312", "property": "effective masses", "method": {"name": "r²SCAN without spin–orbit coupling or phonons, as the bare bands' conductivity masses, averaged over each edge's carriers at 300 K", "program": "The DFT code and BoltzTraP2 26.3.1", "known_error": "We have no test on bands as narrow as its holes', whose masses depend strongly on the functional, and whose real carriers often hop as small polarons, while in our tests the electrons' masses of 12 semiconductors were 8% off HSE06's."}, "notes": ["A carrier's mass is the harmonic mean over directions.", "The distance to the next band is the least at one k-point, among the states within 0.1 eV of the edge.", "r²SCAN puts lutetium's filled 4f level too high, so it may form the valence top here or mix into it, where a real crystal's doesn't.", "Coordinates of k are in the reciprocal axes of the conventional cell.", "The remaining notes are on the crystal's structure and ground state.", "The gap in r²SCAN is typically 20 to 30% too narrow, by our tests.", "With spin–orbit coupling a gap in r²SCAN is usually too narrow, so it needn't be nearer the real one than the gap without."], "caution": "Some of these results are doubtful; see the notes after them.", "values": {"electron_mass_mₑ": 0.62, "electron_masses_by_direction_mₑ": {"in the ab plane": 0.59, "along c": 0.69}, "electron_density_of_states_mass_mₑ": 0.6, "effective_density_of_conduction_states_at_300_K_per_cm3": 1.2e+19, "conduction_bottom_at": "Γ", "distance_to_the_next_conduction_band_eV": 3.96, "hole_mass_mₑ": 9.1, "hole_masses_by_direction_mₑ": {"in the ab plane": 8.0, "along c": 12}, "hole_density_of_states_mass_mₑ": 16, "effective_density_of_valence_states_at_300_K_per_cm3": 1.7e+21, "valence_top_at": "near k = (0.33, 0.33, 0.18)", "distance_to_the_next_valence_band_eV": 0.12}, "structure": {"cell": {"a": 5.549, "c": 5.579}, "sites": [["Ba", "1a", 0, 0, 0], ["Lu", "1d", "1/3", "2/3", 0.5], ["I", "1f", "2/3", "1/3", 0.5], ["O", "6l", 0.4007, 0.043, 0.6941]], "relaxed_in": "r²SCAN", "starting_structure": "a guess, made by putting other elements into another crystal's structure, and relaxing or resizing it with learned potentials"}, "ground_state": {"method": "r²SCAN", "program": "dft", "energy_above_hull_meV_per_atom": 0, "magnetic_order": "none"}, "notes_on_the_results": {"notes": ["The valence band comes within 0.02 eV of its top at M too.", "HSE06 puts the valence top at Γ, so the holes' masses may differ from these."]}, "run_times": {"this_property": ["r²SCAN single point with band energies, 3 runs (9 atoms, 4×4×4 k-mesh): from 12 s (bands at 1 k-point) to 19 s (bands at 29 k-points) on 4 vCPUs (Intel Xeon), summing to 50 s.", "r²SCAN single point with band energies, 3 runs (9 atoms, 4×4×4 k-mesh): from 11 s (bands at 320 k-points) to 17 s (bands at 186 k-points) on 16 vCPUs, summing to 42 s.", "BoltzTraP2, band interpolation and Boltzmann transport (9 atoms, 4 bands, 240 irreducible k-points): 8 s on 4 vCPUs (AMD EPYC).", "Together these used 15 vCPU-minutes."]}}